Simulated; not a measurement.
{"series": "La at the grain boundaries of Cu (fcc)", "what_changes": "the boundary", "about": "These values are gathered from the members' own records, and the series may have further members that aren't given here. A pair of members is compared in the methods that have both. The methods disagree on it if two put it in opposite orders, each by more than any stated margin, and it's otherwise too close to tell if one is within that margin. Signs are counted likewise. A percentage is null where the mean size is within the margin. Agreement between methods doesn't show that they're right.", "quantities": [{"quantity": "segregation energy, in eV: the guest's lowest form at the boundary less its lowest in the bulk, so negative where it's bound", "methods_and_checks": ["r²SCAN relaxations, from a learned potential's search, with the other methods as single points on those structures, scaled to their own lattices. They're at 0 K, with one guest in a small periodic cell. In our tests on 14 cases in metals, twice the area moved the lowest segregation energy by 0.04 eV on average (6% of the mean size, and at most 0.20 eV), and the change in the work of separation by 0.05 eV on average (5% of the mean size, and at most 0.39 eV). Harder searches on other potentials found a form over 0.05 eV lower, in the bulk or at the boundary, in none of 40 random cases, and on the faces in 1 of 40. This sort missed its lab check, of segregation energies in metals. Differences between guests' enthalpies in one metal were off by 0.43 eV, or 139% of their measured size. The median of three of our higher-energy boundaries stood for a polycrystal. Ours is the lowest site's energy at 0 K, while a measurement is made hot, and averages over many sites."], "members": [{"member": "Σ3 (111)[1-10] symmetric tilt boundary", "r²SCAN": 0.16, "PBEsol": 0.13, "RPBE": 0.13}, {"member": "Σ5 (310)[001] symmetric tilt boundary", "r²SCAN": -2.64, "PBEsol": -2.62, "RPBE": -2.33}], "agreement": {"margin": 0.05, "all methods": {"on_each_member's_sign": {"agree": 2, "disagree": 0}, "on_each_pair's_order": {"agree": 1, "disagree": 0}}, "PBEsol against r²SCAN": {"on_each_member's_sign": {"agree": 2, "disagree": 0}, "on_each_pair's_order": {"agree": 1, "disagree": 0}, "mean_difference": -0.005, "mean_absolute_difference_as_percent_of_the_mean_size": 1.8, "mean_absolute_difference_in_changes_between_members_as_percent_of_their_mean_size": 1.8}, "RPBE against r²SCAN": {"on_each_member's_sign": {"agree": 2, "disagree": 0}, "on_each_pair's_order": {"agree": 1, "disagree": 0}, "mean_difference": 0.14, "mean_absolute_difference_as_percent_of_the_mean_size": 12.1, "mean_absolute_difference_in_changes_between_members_as_percent_of_their_mean_size": 12.1}}}, {"quantity": "change in the ideal work of separation, in eV for each guest, when the boundary is parted into two free faces, with the guest in its lowest form on or just under either face", "methods_and_checks": ["r²SCAN relaxations, from a learned potential's search, with the other methods as single points on those structures, scaled to their own lattices. They're at 0 K, with one guest in a small periodic cell. In our tests on 14 cases in metals, twice the area moved the lowest segregation energy by 0.04 eV on average (6% of the mean size, and at most 0.20 eV), and the change in the work of separation by 0.05 eV on average (5% of the mean size, and at most 0.39 eV). Harder searches on other potentials found a form over 0.05 eV lower, in the bulk or at the boundary, in none of 40 random cases, and on the faces in 1 of 40. This sort passed its lab check, of the sign of a guest's effect on cohesion in metals. Most of those measurements are loose, and the size of the change is unchecked."], "members": [{"member": "Σ3 (111)[1-10] symmetric tilt boundary", "r²SCAN": -3.45, "PBEsol": -3.21, "RPBE": -2.6}, {"member": "Σ5 (310)[001] symmetric tilt boundary", "r²SCAN": -1.03, "PBEsol": -0.85, "RPBE": -0.42}], "agreement": {"margin": 0.05, "all methods": {"on_each_member's_sign": {"agree": 2, "disagree": 0}, "on_each_pair's_order": {"agree": 1, "disagree": 0}}, "PBEsol against r²SCAN": {"on_each_member's_sign": {"agree": 2, "disagree": 0}, "on_each_pair's_order": {"agree": 1, "disagree": 0}, "mean_difference": 0.21, "mean_absolute_difference_as_percent_of_the_mean_size": 9.4, "mean_absolute_difference_in_changes_between_members_as_percent_of_their_mean_size": 2.5}, "RPBE against r²SCAN": {"on_each_member's_sign": {"agree": 2, "disagree": 0}, "on_each_pair's_order": {"agree": 1, "disagree": 0}, "mean_difference": 0.73, "mean_absolute_difference_as_percent_of_the_mean_size": 32.6, "mean_absolute_difference_in_changes_between_members_as_percent_of_their_mean_size": 9.9}}}]}